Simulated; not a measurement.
{"formula": "CdAlI4", "space_group": "P-1", "property": "band gap", "method": {"name": "HSE06, without phonons or spin–orbit coupling, but for the values that name the coupling", "program": "dft", "known_error": "In our tests on 31 oxides and halides of Zn, Cd, Ga, In, Ge, Sn or Sb, HSE06's gap was nearly always narrower than the measured one, by 0.55 eV on average."}, "notes": ["HSE06's band edges were sought on its k-mesh, at points where the ground state's bands lie at or near their edges, and where its own levels pointed to a narrower gap. So a place that symmetry doesn't fix is usually taken from those bands, and is only rough.", "The change that spin–orbit coupling makes to the gap is from HSE06 made self-consistent with it.", "Coordinates of k are in the reciprocal axes of the conventional cell."], "values": {"band_gap_eV": 3.22, "gap_type": "indirect", "valence_top_at": "near k = (0.1, 0.33, −0.24)", "conduction_bottom_at": "zone-boundary point k = (0, 0, 0.5)", "least_direct_gap_eV": 3.37, "least_direct_gap_at": "zone-boundary point k = (0, 0, 0.5)", "band_gap_with_spin_orbit_eV": 3.14, "least_direct_gap_with_spin_orbit_eV": 3.27}, "structure": {"cell": {"a": 7.273, "b": 7.275, "c": 10.477, "alpha": 76.38, "beta": 83.13, "gamma": 59.89}, "sites": [["Cd", "2i", 0.0022, 0.4547, 0.1311], ["Al", "2i", 0.3334, 0.7544, 0.2324], ["I", "2i", 0.0135, 0.7049, 0.3229], ["I", "2i", 0.3138, 0.0595, 0.3266], ["I", "2i", 0.3287, 0.5972, 0.6768], ["I", "2i", 0.3343, 0.8384, 0.9878]], "relaxed_in": "r²SCAN+rVV10", "starting_structure": "a guess, made by putting other elements into another crystal's structure, and relaxing or resizing it with learned potentials"}, "ground_state": {"method": "r²SCAN+rVV10", "program": "dft", "energy_above_hull_meV_per_atom": 11, "band_gap_eV": 2.8, "band_gap_with_spin_orbit_eV": 2.72, "magnetic_order": "none"}, "run_times": {"this_property": ["HSE06 single point with band energies (12 atoms, 24 k-points, bands at 6 k-points): 13 s on 32 vCPUs (AMD EPYC).", "HSE06 single point with band energies (12 atoms, 12 k-points, bands at 2 k-points): 29 s on 16 vCPUs (Intel Xeon).", "HSE06+SOC single point with band energies (12 atoms, 12 k-points, bands at 2 k-points): 52 s on 32 vCPUs (AMD EPYC).", "Together these used 42 vCPU-minutes."]}}